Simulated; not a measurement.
{"material": "amorphous Mg₅₆Si₃₈Al₆ oxide", "family": "silicate, aluminate and oxynitride glasses", "design": {"Al": 6, "Mg": 56, "Sr": 0, "La": 0, "Y": 0, "Sc": 0, "Ta": 0, "Ti": 0, "nitrogen": 0}, "nominal_atomic_percent": {"Mg": 23.24, "Si": 15.77, "Al": 2.49, "O": 58.51}, "method": "One small cell of this glass, which a learned potential quenched from the melt. r²SCAN in the DFT code relaxed the atoms without spin, in a cell whose volume the potential had set, and HSE06 was run on the result. A gap lies between a cell's highest filled and lowest empty levels at Γ, so tail and defect states count. The formation energy is from the elements' crystals and O₂ and N₂ molecules, with no correction. The quench is many orders of magnitude faster than any real melt's, and the glass has no hydrogen or pores, so a deposited film may be denser or lighter. This composition may crystallise or unmix when it is really melted.", "check_against_measurements": "None of these values has been checked against measurements.", "atoms_in_the_cell": {"Al": 2, "Mg": 19, "O": 48, "Si": 13}, "shows_crystalline_order": false, "formation_energy_ev_per_atom": -2.921, "r2scan_gap_ev": 4.035, "hse06_gap_ev": 5.088, "relaxation": {"converged": true, "steps": 7, "energy_change_ev": -0.07, "largest_force_left_ev_per_angstrom": 0.019}, "structure_from_the_learned_potential": {"cubic_cell_side_angstrom": 10.012, "positions_angstrom": {"Al": [[1.584, 3.909, 0.858], [4.861, 0.971, 4.473]], "Mg": [[5.247, 8.377, 6.357], [7.672, 9.9, 5.297], [0.283, 4.892, 6.135], [9.419, 6.015, 1.09], [0.37, 0.478, 4.523], [2.025, 6.06, 3.256], [3.088, 3.277, 5.583], [0.899, 8.567, 1.268], [4.82, 5.163, 2.377], [6.399, 1.974, 2.436], [7.717, 2.653, 9.785], [4.525, 2.918, 9.02], [4.357, 9.465, 1.984], [7.329, 4.956, 7.556], [6.423, 8.024, 0.492], [1.566, 1.58, 9.512], [2.646, 0.514, 6.917], [1.171, 7.636, 6.35], [7.681, 3.018, 5.148]], "O": [[5.938, 3.722, 1.586], [6.058, 1.445, 9.208], [0.308, 1.846, 3.056], [7.868, 6.666, 8.17], [0.219, 2.811, 0.54], [2.599, 7.213, 4.68], [6.08, 8.498, 2.411], [6.261, 4.139, 9.028], [4.671, 1.173, 2.748], [6.761, 8.179, 5.048], [3.242, 6.061, 1.659], [6.514, 4.518, 5.774], [9.25, 9.0, 4.098], [1.866, 5.808, 6.986], [9.329, 7.698, 0.168], [2.855, 3.058, 0.102], [3.669, 5.972, 8.981], [8.905, 3.906, 3.938], [2.526, 9.069, 2.746], [9.063, 1.343, 5.732], [8.109, 1.609, 1.465], [9.929, 6.559, 5.119], [4.706, 8.866, 0.103], [1.222, 3.477, 5.052], [5.598, 6.261, 3.876], [8.951, 3.626, 7.015], [2.94, 0.441, 8.905], [2.337, 7.973, 9.914], [8.025, 6.857, 3.135], [4.353, 9.22, 4.698], [3.644, 8.509, 7.537], [4.589, 6.162, 6.442], [1.258, 5.513, 0.164], [6.456, 9.965, 6.929], [1.256, 4.277, 2.58], [8.372, 1.425, 8.279], [8.234, 4.581, 0.533], [9.828, 8.439, 7.587], [3.688, 3.895, 7.365], [3.78, 1.549, 5.7], [7.518, 9.086, 9.128], [0.955, 1.759, 7.589], [6.604, 1.483, 4.466], [1.784, 9.51, 5.397], [6.03, 6.186, 0.929], [0.51, 0.37, 0.865], [4.109, 4.429, 4.351], [0.44, 7.071, 2.573]], "Si": [[9.451, 2.038, 7.164], [3.386, 5.48, 7.443], [6.603, 7.55, 3.59], [0.376, 3.42, 3.67], [6.974, 0.44, 8.357], [8.756, 7.925, 8.66], [9.707, 1.578, 1.504], [9.42, 7.402, 3.831], [3.486, 8.957, 9.086], [2.816, 8.756, 4.317], [5.225, 5.279, 5.17], [6.628, 4.778, 0.505], [2.662, 6.366, 0.175]]}}, "structure_relaxed_by_dft": {"cubic_cell_side_angstrom": 10.012, "positions_angstrom": {"Al": [[1.588, 3.883, 0.838], [4.816, 0.983, 4.44]], "Mg": [[5.217, 8.408, 6.342], [7.623, 9.938, 5.283], [0.302, 4.914, 6.164], [9.437, 5.99, 1.123], [0.352, 0.459, 4.524], [2.046, 6.033, 3.257], [3.087, 3.291, 5.593], [0.887, 8.549, 1.297], [4.84, 5.194, 2.359], [6.363, 1.956, 2.389], [7.803, 2.66, 9.795], [4.567, 2.919, 9.056], [4.33, 9.458, 1.985], [7.324, 4.976, 7.531], [6.436, 8.048, 0.508], [1.546, 1.567, 9.49], [2.621, 0.509, 6.904], [1.2, 7.644, 6.378], [7.66, 3.032, 5.103]], "O": [[5.928, 3.732, 1.574], [6.09, 1.441, 9.268], [0.333, 1.844, 3.06], [7.939, 6.653, 8.161], [0.22, 2.78, 0.522], [2.59, 7.194, 4.68], [6.082, 8.513, 2.424], [6.309, 4.125, 9.032], [4.625, 1.182, 2.715], [6.751, 8.197, 5.073], [3.244, 6.067, 1.655], [6.495, 4.525, 5.752], [9.231, 8.996, 4.09], [1.896, 5.812, 7.002], [9.328, 7.675, 0.205], [2.864, 3.029, 0.096], [3.685, 5.955, 8.996], [8.894, 3.892, 3.897], [2.497, 9.045, 2.743], [9.037, 1.358, 5.709], [8.116, 1.602, 1.484], [9.911, 6.584, 5.168], [4.702, 8.864, 0.089], [1.221, 3.521, 5.04], [5.584, 6.284, 3.874], [8.945, 3.637, 6.986], [2.912, 0.421, 8.901], [2.316, 7.954, 9.911], [8.016, 6.856, 3.172], [4.328, 9.227, 4.669], [3.62, 8.51, 7.524], [4.604, 6.186, 6.447], [1.261, 5.495, 0.16], [6.443, 9.998, 6.947], [1.25, 4.269, 2.563], [8.385, 1.44, 8.269], [8.247, 4.57, 0.562], [9.906, 8.447, 7.653], [3.729, 3.899, 7.366], [3.744, 1.55, 5.682], [7.549, 9.082, 9.123], [0.951, 1.777, 7.556], [6.561, 1.497, 4.434], [1.77, 9.489, 5.389], [6.056, 6.192, 0.905], [0.508, 0.35, 0.871], [4.096, 4.444, 4.351], [0.439, 7.043, 2.611]], "Si": [[9.441, 2.049, 7.134], [3.412, 5.478, 7.454], [6.602, 7.566, 3.611], [0.369, 3.425, 3.666], [6.989, 0.442, 8.379], [8.804, 7.913, 8.682], [9.717, 1.562, 1.515], [9.411, 7.392, 3.858], [3.467, 8.937, 9.077], [2.803, 8.732, 4.307], [5.208, 5.301, 5.164], [6.65, 4.775, 0.507], [2.658, 6.355, 0.17]]}}, "run_times": ["a learned potential's quench at 7 K/ps in LAMMPS, 4 melts to a run, 4 runs (400 atoms): 3,497 to 3,622 s each on 4 vCPUs (Intel Xeon).", "a learned potential's quench of 6 small cells in LAMMPS (82 atoms): 216 s on 4 vCPUs (Intel Xeon).", "r²SCAN relaxation, 6 runs (82 atoms): 10 to 31 s each on 16 vCPUs (AMD EPYC, Intel Xeon).", "r²SCAN single point, 6 runs (82 atoms): 5 to 11 s each on 16 vCPUs (AMD EPYC, Intel Xeon).", "HSE06 single point, 6 runs (82 atoms): 15 to 25 s each on 16 vCPUs (AMD EPYC, Intel Xeon)."]}